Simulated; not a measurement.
{"material": "C222₁ Y₃TaO₇(100) on Pnma GeSe(001)", "family": "junctions of semiconductors and insulators", "design": {"substrate": "GeSe", "film": "Y3TaO7", "fit": 1}, "method": "One abrupt interface between two stoichiometric slabs in vacuum, at 0 K, with the film strained to the substrate. Each crystal was relaxed beforehand in r²SCAN+rVV10 in VASP. The learned potential PET-MAD ranked its faces and endings, and with D3 chose the arrangement, and but for a ferromagnet set the film's thinning and inner displacements and each slab's far face, which DFT holds as they are. r²SCAN+rVV10 in our DFT code (PAW, 480 eV, dipole correction) relaxed up to 6 Å on each side of the interface, and the same atoms of each slab alone, for up to three pairs of endings. The values are those of the pair with the highest work of separation less what its two cuts cost in the potential. Band edges are those of the unstrained bulk crystals in HSE06, plus any spin–orbit shift from r²SCAN in VASP, lined up by the atoms' potentials in each slab's middle, and followed to the interface along any field there.", "check_against_measurements": {"summary": "The valence offsets were compared with published measurements on 103 pairs, whatever face was measured, and the conduction offsets on 40, many of them derived from measured gaps. They were 0.91 and 0.93 eV off (root mean square). Half of the valence offsets were within 0.38 eV, but 19 missed by over 1 eV, and the worst by 3.9 eV. Sorted afterwards, those with a face that is said to be made neutral by a partly filled plane, or with a warning of a field, did no better than predicting no change, and those with a gap of over 6 eV were about 1.2 eV off. The work and the dipole are unchecked. About a fifth of the library was added after this comparison: most of its magnets, ordered alloys and semimetals, every crystal of over 24 atoms, and those with Pr, Nd or a noble gas.", "properties": {"valence offset": {"bar": "missed, with a mean error in a change of 0.92 eV, against a bar of 0.35 and 1.76 for predicting no change", "least_change_taken_as_resolved": "0.95 eV"}, "conduction offset": {"bar": "missed, with a mean error in a change of 0.70 eV, against a bar of 0.35 and 1.42 for predicting no change", "least_change_taken_as_resolved": "0.95 eV"}}}, "warnings": ["Nothing tests whether the two crystals would react, or whether this interface could be grown. Other faces, endings or oxygen contents can give very different values."], "caution": "Some of these results are doubtful; see the notes after them.", "substrate": {"formula": "GeSe", "space_group": "Pnma", "lattice_lengths_A": [10.904, 3.785, 4.571], "face": "(001)", "cells_in_the_ending": 1, "outer_planes_before_relaxing": "Ge, Se₂ at 1.8 Å, Ge at 2.3 Å", "hse06_gap_eV": 1.33, "spin_orbit_coupling_included": true, "bare_ionisation_energy_eV": 4.86, "bare_electron_affinity_eV": 3.53}, "film": {"formula": "Y3TaO7", "space_group": "C222_1", "lattice_lengths_A": [7.451, 10.467, 7.424], "face": "(100)", "cells_in_the_ending": 1, "outer_planes_before_relaxing": "YO, YO at 0.6 Å, O₂ at 0.8 Å, YTa₂O₆ at 2.2 Å", "hse06_gap_eV": 5.07, "spin_orbit_coupling_included": true, "bare_ionisation_energy_eV": 6.13, "bare_electron_affinity_eV": 1.06}, "fit": "1 cell of Y₃TaO₇(100) on 2 of GeSe(001), with [001] along [010], in 82.6 Å² and 190 atoms; the film is strained by +4.2% and +2.0% in the plane and −2.2% along its normal", "values": {"valence_offset_eV": -3.63, "conduction_offset_eV": 0.1, "work_of_separation_J_per_m2": 0.98, "shortest_distance_across_A": 1.89, "interface_dipole_eV": -2.37, "alignment": "between types I and II, as the two conduction edges are nearly level"}, "standard_errors": {}, "definitions": {"valence_offset_eV": "The film's valence edge less the substrate's.", "conduction_offset_eV": "The film's conduction edge less the substrate's.", "work_of_separation_J_per_m2": "The energy to part the interface into two relaxed slabs, with the film still strained.", "shortest_distance_across_A": "The shortest distance between an atom of the substrate and one of the film.", "interface_dipole_eV": "How far joining raises the film's levels against the substrate's, from where a common vacuum level puts them."}, "search": ["the learned potential PET-MAD, with D3's dispersion, relaxed 32 placings of 2 pairs of endings, and has a work of separation of 1.03 J/m² for this one", "GeSe ends, before relaxing and in one cell of its face, in Ge, Se₂ at 1.8 Å, Ge at 2.3 Å", "Y₃TaO₇ ends, before relaxing and in one cell of its face, in YO, YO at 0.6 Å, O₂ at 0.8 Å, YTa₂O₆ at 2.2 Å"], "other_endings": ["in the same DFT with Y₃TaO₇ ending in Y₂, O₄ at 0.5 Å, YTa₂O₆ at 2.0 Å, Y at 2.2 Å, which ranks 0.52 J/m² behind: valence offset −2.97 eV, conduction offset +0.77 eV, dipole −2.17 eV and work of separation 0.69 J/m²"], "bonding": "shortest distance across 1.89 Å (O–Ge, the film's atom first); contacts within 1.17 times their covalent radii and 0.7 Å of both atoms' shortest: O–Ge 4.8 per nm² at 1.89–2.01 Å, Y–Se 6.1 per nm² at 2.86–3.17 Å, Y–Ge 1.2 per nm² at 3.13 Å", "structure": {"cell_A": [[7.571, 0.0, 0.0], [0.0, 10.904, 0.0], [0.0, 0.0, 56.0]], "symbols": "Ge Se Se Ge Ge Se Se Ge Ge Se Se Ge Ge Se Se Ge Ge Se Se Ge Ge Se Se Ge Ge Se Se Ge Ge Se Se Ge Ge Se Se Ge Ge Se Se Ge Ge Se Se Ge Ge Se Se Ge Ge Se Se Ge Ge Se Se Ge Ge Se Se Ge Ge Se Se Ge Ge Se Se Ge Ge Se Se Ge Ge Se Se Ge Ge Se Se Ge O Y Y O O O Y Ta O O O O O O Ta Y O O O O Y Y Y Y O O O O Y Ta O O O O O O Ta Y O O O O Y Y Y Y O O O O Y Ta O O O O O O Ta Y O O O O Y Y Y Y O O O O Y Ta O O O O O O Ta Y O O O O Y Y Y Y O O O O Y Ta O O O O O O Ta Y O O O Y Y O", "substrate_atoms": 80, "positions_from_the_learned_potential_A": [[2.84, 0.51, 6.96], [0.95, 1.53, 8.32], [2.84, 9.2, 8.24], [0.94, 4.1, 8.79], [0.94, 9.58, 9.92], [2.84, 3.81, 10.46], [0.95, 7.09, 10.54], [2.84, 1.29, 11.11], [2.84, 6.82, 12.23], [0.95, 1.61, 12.79], [2.84, 9.29, 12.9], [0.95, 4.11, 13.38], [0.95, 9.56, 14.6], [2.84, 3.84, 15.08], [0.95, 7.06, 15.18], [2.84, 1.34, 15.66], [2.84, 6.8, 16.89], [0.95, 1.61, 17.37], [2.84, 9.29, 17.47], [0.95, 4.11, 17.95], [0.95, 9.56, 19.17], [2.84, 3.84, 19.65], [0.95, 7.06, 19.75], [2.84, 1.34, 20.23], [2.84, 6.8, 21.46], [0.95, 1.61, 21.94], [2.84, 9.29, 22.04], [0.95, 4.11, 22.52], [0.95, 9.56, 23.74], [2.84, 3.84, 24.22], [0.88, 7.09, 24.49], [2.82, 1.34, 24.72], [2.82, 6.78, 26.13], [1.02, 1.49, 26.48], [2.73, 9.25, 26.91], [1.23, 3.78, 27.59], [0.96, 9.11, 28.87], [3.15, 3.02, 29.04], [1.68, 6.84, 29.7], [4.1, 6.42, 30.65], [6.62, 0.51, 6.96], [4.73, 1.53, 8.32], [6.62, 9.2, 8.24], [4.73, 4.1, 8.79], [4.73, 9.58, 9.92], [6.62, 3.81, 10.46], [4.73, 7.09, 10.54], [6.62, 1.29, 11.11], [6.63, 6.82, 12.23], [4.73, 1.61, 12.79], [6.62, 9.29, 12.9], [4.73, 4.11, 13.38], [4.73, 9.56, 14.6], [6.62, 3.84, 15.08], [4.73, 7.06, 15.18], [6.62, 1.34, 15.66], [6.62, 6.8, 16.89], [4.73, 1.61, 17.37], [6.62, 9.29, 17.47], [4.73, 4.11, 17.95], [4.73, 9.56, 19.17], [6.62, 3.84, 19.65], [4.73, 7.06, 19.75], [6.62, 1.34, 20.23], [6.62, 6.8, 21.46], [4.73, 1.61, 21.94], [6.62, 9.29, 22.04], [4.73, 4.11, 22.52], [4.73, 9.56, 23.74], [6.62, 3.84, 24.22], [4.64, 7.07, 24.35], [6.75, 1.34, 24.7], [6.47, 6.94, 26.13], [4.81, 1.61, 26.29], [6.52, 9.43, 26.4], [5.0, 3.81, 27.64], [4.78, 10.29, 27.84], [6.93, 3.08, 29.14], [5.32, 8.55, 29.96], [7.38, 5.88, 31.11], [5.71, 10.0, 49.04], [4.02, 0.36, 48.78], [7.39, 0.58, 48.74], [2.02, 1.58, 48.67], [5.54, 1.85, 48.63], [6.7, 4.51, 47.6], [5.6, 8.51, 47.16], [5.76, 3.07, 47.05], [3.77, 7.22, 47.18], [0.32, 10.13, 47.28], [3.77, 3.38, 47.27], [0.03, 2.09, 47.03], [3.62, 10.06, 47.11], [7.45, 7.38, 46.86], [1.97, 2.73, 47.02], [1.84, 8.42, 46.75], [1.6, 4.35, 46.08], [2.16, 1.59, 45.6], [5.55, 4.2, 45.42], [5.5, 1.55, 45.65], [3.68, 5.6, 45.63], [7.53, 0.38, 45.38], [7.33, 5.65, 45.53], [3.87, 0.04, 45.11], [2.09, 7.06, 44.95], [1.63, 9.75, 44.9], [5.28, 7.0, 44.81], [5.89, 9.69, 45.0], [5.59, 2.98, 43.54], [5.62, 8.37, 43.49], [3.73, 1.42, 43.48], [7.51, 4.42, 43.48], [3.73, 9.09, 43.48], [7.51, 7.66, 43.48], [3.73, 4.3, 43.48], [7.51, 1.54, 43.48], [1.84, 8.37, 43.47], [1.83, 2.92, 43.34], [1.54, 9.74, 42.1], [2.13, 7.01, 42.1], [5.82, 9.7, 41.99], [5.42, 7.04, 41.99], [3.68, 0.04, 41.77], [7.56, 5.8, 41.77], [7.47, 0.34, 41.54], [3.77, 5.5, 41.55], [2.03, 1.59, 41.32], [1.64, 4.25, 41.33], [5.33, 1.55, 41.21], [5.92, 4.29, 41.21], [5.62, 8.37, 39.98], [5.62, 2.92, 39.85], [3.73, 6.87, 39.84], [7.51, 9.87, 39.84], [3.73, 3.63, 39.84], [7.51, 2.21, 39.83], [3.73, 9.75, 39.83], [7.51, 6.99, 39.84], [1.84, 2.92, 39.83], [1.83, 8.37, 39.69], [1.54, 4.29, 38.46], [2.13, 1.56, 38.46], [5.82, 4.25, 38.35], [5.42, 1.59, 38.35], [3.68, 5.49, 38.13], [7.56, 0.35, 38.13], [7.47, 5.8, 37.9], [3.77, 0.04, 37.9], [2.03, 7.05, 37.68], [1.64, 9.7, 37.68], [5.33, 7.01, 37.57], [5.92, 9.74, 37.57], [5.62, 2.92, 36.34], [5.62, 8.36, 36.23], [3.67, 1.44, 36.22], [7.37, 4.49, 36.11], [3.72, 9.12, 36.18], [7.52, 7.72, 36.16], [3.86, 4.36, 36.15], [7.54, 1.56, 36.23], [1.85, 8.34, 36.19], [1.9, 2.91, 36.18], [1.56, 9.71, 34.71], [2.18, 6.99, 34.82], [5.81, 9.8, 34.73], [5.36, 7.13, 34.67], [3.61, 0.04, 34.55], [0.13, 5.71, 34.35], [7.52, 0.39, 34.32], [3.81, 5.51, 34.15], [1.95, 1.63, 34.14], [1.84, 4.22, 34.32], [5.34, 1.69, 34.21], [5.94, 4.46, 33.51], [5.62, 8.55, 32.83], [5.5, 2.76, 32.72], [3.72, 7.06, 32.38], [7.43, 10.08, 32.42], [3.7, 3.5, 32.58], [7.44, 2.19, 32.67], [3.68, 9.97, 32.56], [7.55, 7.2, 32.59], [1.76, 3.02, 32.7], [1.77, 8.65, 32.37], [0.93, 4.62, 32.0], [2.03, 1.62, 31.38], [5.36, 1.43, 31.32], [0.06, 0.69, 30.88], [3.64, 0.23, 30.61], [1.74, 9.99, 30.42]], "relaxed_positions_A": [[2.84, 0.51, 6.96], [0.95, 1.53, 8.32], [2.84, 9.2, 8.24], [0.94, 4.1, 8.79], [0.94, 9.58, 9.92], [2.84, 3.81, 10.46], [0.95, 7.09, 10.54], [2.84, 1.29, 11.11], [2.84, 6.82, 12.23], [0.95, 1.61, 12.79], [2.84, 9.29, 12.9], [0.95, 4.11, 13.38], [0.95, 9.56, 14.6], [2.84, 3.84, 15.08], [0.95, 7.06, 15.18], [2.84, 1.34, 15.66], [2.84, 6.8, 16.89], [0.95, 1.61, 17.37], [2.84, 9.29, 17.47], [0.95, 4.11, 17.95], [0.95, 9.56, 19.17], [2.84, 3.84, 19.65], [0.95, 7.06, 19.75], [2.84, 1.34, 20.23], [2.84, 6.8, 21.46], [0.95, 1.61, 21.94], [2.84, 9.29, 22.04], [0.95, 4.11, 22.52], [0.95, 9.56, 23.74], [2.84, 3.84, 24.22], [0.9, 7.08, 24.51], [2.8, 1.34, 24.66], [2.86, 6.8, 26.14], [1.01, 1.51, 26.44], [2.75, 9.3, 26.89], [1.23, 3.77, 27.57], [0.94, 9.17, 28.81], [3.14, 2.94, 29.04], [1.64, 6.88, 29.71], [4.11, 6.42, 30.62], [6.62, 0.51, 6.96], [4.73, 1.53, 8.32], [6.62, 9.2, 8.24], [4.73, 4.1, 8.79], [4.73, 9.58, 9.92], [6.62, 3.81, 10.46], [4.73, 7.09, 10.54], [6.62, 1.29, 11.11], [6.63, 6.82, 12.23], [4.73, 1.61, 12.79], [6.62, 9.29, 12.9], [4.73, 4.11, 13.38], [4.73, 9.56, 14.6], [6.62, 3.84, 15.08], [4.73, 7.06, 15.18], [6.62, 1.34, 15.66], [6.62, 6.8, 16.89], [4.73, 1.61, 17.37], [6.62, 9.29, 17.47], [4.73, 4.11, 17.95], [4.73, 9.56, 19.17], [6.62, 3.84, 19.65], [4.73, 7.06, 19.75], [6.62, 1.34, 20.23], [6.62, 6.8, 21.46], [4.73, 1.61, 21.94], [6.62, 9.29, 22.04], [4.73, 4.11, 22.52], [4.73, 9.56, 23.74], [6.62, 3.84, 24.22], [4.65, 7.06, 24.35], [6.77, 1.34, 24.63], [6.47, 6.97, 26.15], [4.81, 1.61, 26.24], [6.56, 9.46, 26.34], [4.98, 3.77, 27.63], [4.83, 10.37, 27.77], [6.93, 3.04, 29.15], [5.32, 8.54, 29.96], [7.34, 5.87, 31.1], [5.69, 9.99, 49.02], [4.0, 0.35, 48.76], [7.37, 0.57, 48.72], [2.0, 1.57, 48.66], [5.53, 1.84, 48.62], [6.68, 4.5, 47.59], [5.59, 8.5, 47.14], [5.74, 3.06, 47.04], [3.75, 7.21, 47.16], [0.3, 10.12, 47.27], [3.75, 3.37, 47.26], [0.01, 2.08, 47.01], [3.6, 10.05, 47.1], [7.43, 7.37, 46.85], [1.95, 2.72, 47.01], [1.82, 8.41, 46.73], [1.58, 4.33, 46.06], [2.14, 1.58, 45.58], [5.53, 4.19, 45.41], [5.48, 1.54, 45.64], [3.67, 5.59, 45.61], [7.52, 0.37, 45.37], [7.32, 5.64, 45.51], [3.85, 0.03, 45.09], [2.08, 7.05, 44.93], [1.61, 9.73, 44.89], [5.26, 6.99, 44.8], [5.87, 9.68, 44.99], [5.57, 2.97, 43.52], [5.6, 8.36, 43.48], [3.71, 1.41, 43.46], [7.5, 4.41, 43.46], [3.71, 9.08, 43.47], [7.5, 7.65, 43.46], [3.71, 4.29, 43.46], [7.5, 1.53, 43.47], [1.82, 8.36, 43.46], [1.82, 2.91, 43.32], [1.53, 9.73, 42.09], [2.11, 7.0, 42.09], [5.8, 9.69, 41.97], [5.4, 7.03, 41.98], [3.66, 0.03, 41.75], [7.54, 5.79, 41.76], [7.45, 0.33, 41.53], [3.75, 5.48, 41.53], [2.02, 1.58, 41.31], [1.62, 4.24, 41.31], [5.31, 1.54, 41.2], [5.9, 4.27, 41.19], [5.6, 8.36, 39.97], [5.6, 2.91, 39.83], [3.71, 6.86, 39.82], [7.5, 9.86, 39.82], [3.71, 3.62, 39.83], [7.5, 2.2, 39.82], [3.71, 9.74, 39.82], [7.5, 6.98, 39.82], [1.82, 2.91, 39.81], [1.82, 8.36, 39.68], [1.53, 4.28, 38.45], [2.11, 1.55, 38.45], [5.8, 4.23, 38.33], [5.4, 1.58, 38.33], [3.66, 5.48, 38.11], [7.54, 0.34, 38.12], [7.45, 5.79, 37.89], [3.75, 0.03, 37.89], [2.02, 7.04, 37.67], [1.62, 9.69, 37.67], [5.31, 7.0, 37.55], [5.9, 9.73, 37.55], [5.6, 2.91, 36.32], [5.6, 8.35, 36.2], [3.66, 1.41, 36.22], [7.37, 4.48, 36.11], [3.7, 9.09, 36.18], [7.49, 7.71, 36.15], [3.83, 4.34, 36.16], [7.52, 1.55, 36.23], [1.82, 8.33, 36.16], [1.88, 2.89, 36.16], [1.53, 9.71, 34.73], [2.17, 6.97, 34.83], [5.79, 9.78, 34.72], [5.33, 7.11, 34.67], [3.57, 0.01, 34.53], [0.12, 5.68, 34.32], [7.49, 0.38, 34.3], [3.8, 5.48, 34.12], [1.93, 1.62, 34.14], [1.82, 4.2, 34.33], [5.32, 1.66, 34.21], [5.91, 4.43, 33.56], [5.59, 8.53, 32.81], [5.48, 2.74, 32.71], [3.72, 7.02, 32.36], [7.43, 10.08, 32.42], [3.67, 3.48, 32.58], [7.42, 2.19, 32.68], [3.65, 9.94, 32.56], [7.52, 7.19, 32.6], [1.74, 3.01, 32.69], [1.73, 8.64, 32.29], [0.91, 4.63, 32.03], [2.02, 1.59, 31.41], [5.35, 1.39, 31.35], [0.04, 0.69, 30.85], [3.64, 0.21, 30.57], [1.73, 10.01, 30.38]], "largest_force_eV_per_A": 0.046}, "notes_on_the_results": {"known_limit": "An outer plane is only partly filled on Y₃TaO₇(100) (which keeps YO of a plane of Y₂O₄). Such a face's bare levels may be far from a real surface's, and so may the line-up where the crystals hardly bond. The comparison with measurements didn't count these among its partly filled polar planes. The crystals have begun to react or mix, which the values include, where atoms have lost at least half of their shortest bonds to their own crystal and are bonded to the other: 1 Ge of GeSe (from Se to O). Where a line on other endings gives only their values, their warnings weren't printed. Such an ending may have a field, charge in its bands, next to no gap or rearranged atoms, as about half of those in a test of junctions did.", "warnings": ["In the slab of Y₃TaO₇, the elements' potentials have shifted from the bulk's by amounts that differ by 0.35 eV, and their mean places its edges.", "The interface has rearranged, moving an atom of Se in GeSe by 1.9 Å. The work includes that, and another search could end elsewhere."]}, "run_times": ["structure search with the learned potential PET-MAD and D3 (190 atoms): 721 s on 16 vCPUs (AMD EPYC).", "r²SCAN+rVV10 potentials and edges of a bulk crystal in our DFT code, 2 runs (8 to 22 atoms): 7 to 15 s each on 16 vCPUs (AMD EPYC).", "HSE06 band edges of a bulk crystal in our DFT code (8 atoms): 10 s on 16 vCPUs (AMD EPYC).", "HSE06 band edges of a bulk crystal in our DFT code (22 atoms): 13 s on 60 vCPUs (AMD EPYC).", "r²SCAN+rVV10 relaxation of a slab in our DFT code, 5 runs (80 to 190 atoms): 63 to 1,567 s each on 16 vCPUs (AMD EPYC, Intel Xeon).", "r²SCAN+rVV10 single point of a slab in our DFT code, 5 runs (80 to 190 atoms): 48 to 313 s each on 16 vCPUs (AMD EPYC)."]}